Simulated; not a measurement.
{"series": "Single impacts of Ar on Si(111), with one H on each top Si atom, after 5.2 exchanges per nm² of H for F, along the normal, aimed at point 1 of an evenly scattered sequence", "what_changes": "the impact's energy", "about": "These values are gathered from the members' own records, and the series may have further members that aren't given here. A pair of members is compared in the methods that have both. The methods disagree on it if two put it in opposite orders, each by more than any stated margin, and it's otherwise too close to tell if one is within that margin. Signs are counted likewise. A percentage is null where the mean size is within the margin. Agreement between methods doesn't show that they're right.", "quantities": [{"quantity": "the share of its energy that the projectile takes away, in %", "methods_and_checks": ["Each value is from one trajectory of a neutral atom into a slab at rest, by Born–Oppenheimer dynamics in VASP in the functional that is named. It hasn't been checked against measurements. The periodic cells are small, which can change what leaves and the damage. Such cells were tested against much larger ones with Ar, on a learned potential. Where either cell lost an atom off its top, both lost as many in about 70%. The counts of broken bonds differed by 28% of their mean. Bonds are judged by distance."], "members": [{"member": "25 eV", "note": "In r²SCAN: The Ar is still trapped at the end, and once relaxed lies 1.5 Å beneath the host's top, 2.53 Å from the nearest Si. Nothing leaves within 532 fs. Once relaxed, atoms of the slab that have moved by over 1 Å: 1 F (it began 1.6 Å above the host's top). The furthest move is 7.69 Å. Bonds between its remaining atoms that are broken: 1 Si–Si and 1 Si–F. New ones: 1 Si–F (1.62 Å). Its own record lists a doubt.", "r²SCAN": 0.0}, {"member": "50 eV", "note": "In r²SCAN: The Ar is still trapped at the end, and once relaxed lies 3.0 Å beneath the host's top, 2.95 Å from the nearest Si. Nothing leaves within 565 fs. Once relaxed, atoms of the slab that have moved by over 1 Å: 5 Si, 2 F and 1 H (the deepest began 3.9 Å beneath the host's top), of which 2 took a like atom's place. The furthest move is 4.94 Å. Bonds between its remaining atoms that are broken: 8 Si–Si and 1 Si–F. New ones: 9 Si–Si, 1 Si–H and 1 Si–F (1.67 to 2.68 Å). Its own record lists a doubt.", "r²SCAN": 0.0}]}, {"quantity": "the projectile's greatest depth beneath the host's highest atom, in Å", "methods_and_checks": ["Each value is from one trajectory of a neutral atom into a slab at rest, by Born–Oppenheimer dynamics in VASP in the functional that is named. It hasn't been checked against measurements."], "members": [{"member": "25 eV", "note": "Its own record lists a doubt.", "r²SCAN": 2.25}, {"member": "50 eV", "note": "Its own record lists a doubt.", "r²SCAN": 5.69}]}, {"quantity": "the greatest kinetic energy of any of the slab's atoms, in eV", "methods_and_checks": ["Each value is from one trajectory of a neutral atom into a slab at rest, by Born–Oppenheimer dynamics in VASP in the functional that is named. It hasn't been checked against measurements."], "members": [{"member": "25 eV", "note": "Its own record lists a doubt.", "r²SCAN": 5.59}, {"member": "50 eV", "note": "Its own record lists a doubt.", "r²SCAN": 8.29}]}, {"quantity": "the potential energy at the step with the greatest force on the projectile, in eV", "methods_and_checks": ["Single points in VASP on structures from one r²SCAN trajectory for each member, counted from the slab at rest and the projectile far away. All the methods share those structures, and what an impact leaves is partly chance, so their agreement doesn't make a jump between members a trend. No such energy has been checked against a measurement."], "members": [{"member": "25 eV", "note": "Its own record lists a doubt.", "r²SCAN": 4.59, "r²SCAN+rVV10": 4.47, "PBEsol": 4.35, "RPBE": 5.04}, {"member": "50 eV", "note": "Its own record lists a doubt.", "r²SCAN": 24.83, "r²SCAN+rVV10": 24.55, "PBEsol": 23.06, "RPBE": 25.36}], "agreement": {"margin": 0.2, "all methods": {"on_each_member's_sign": {"agree": 2, "disagree": 0}, "on_each_pair's_order": {"agree": 1, "disagree": 0}}, "r²SCAN+rVV10 against r²SCAN": {"on_each_member's_sign": {"agree": 2, "disagree": 0}, "on_each_pair's_order": {"agree": 1, "disagree": 0}, "mean_difference": -0.2, "mean_absolute_difference_as_percent_of_the_mean_size": 1.4, "mean_absolute_difference_in_changes_between_members_as_percent_of_their_mean_size": 0.8}, "PBEsol against r²SCAN": {"on_each_member's_sign": {"agree": 2, "disagree": 0}, "on_each_pair's_order": {"agree": 1, "disagree": 0}, "mean_difference": -1.0, "mean_absolute_difference_as_percent_of_the_mean_size": 6.8, "mean_absolute_difference_in_changes_between_members_as_percent_of_their_mean_size": 7.6}, "RPBE against r²SCAN": {"on_each_member's_sign": {"agree": 2, "disagree": 0}, "on_each_pair's_order": {"agree": 1, "disagree": 0}, "mean_difference": 0.49, "mean_absolute_difference_as_percent_of_the_mean_size": 3.3, "mean_absolute_difference_in_changes_between_members_as_percent_of_their_mean_size": 0.4}}}, {"quantity": "the lasting energy of the relaxed slab and of all that left it, in eV", "methods_and_checks": ["Single points in VASP on structures from one r²SCAN trajectory for each member, counted from the slab at rest and the projectile far away. All the methods share those structures, and what an impact leaves is partly chance, so their agreement doesn't make a jump between members a trend. No such energy has been checked against a measurement. The periodic cells are small, which can change what leaves and the damage. Such cells were tested against much larger ones with Ar, on a learned potential. Where either cell lost an atom off its top, both lost as many in about 70%. The counts of broken bonds differed by 28% of their mean. Bonds are judged by distance."], "members": [{"member": "25 eV", "note": "One k-point couples the damage to its periodic images, so each method's value includes +0.14 eV, by which a shifted 2×2 mesh changes r²SCAN's on the same structures. Its own record lists a doubt.", "r²SCAN": 8.9, "r²SCAN+rVV10": 8.68, "PBEsol": 8.08, "RPBE": 9.11}, {"member": "50 eV", "note": "One k-point couples the damage to its periodic images, so each method's value includes +0.28 eV, by which a shifted 2×2 mesh changes r²SCAN's on the same structures. Its own record lists a doubt.", "r²SCAN": 11.6, "r²SCAN+rVV10": 11.38, "PBEsol": 10.1, "RPBE": 11.09}], "agreement": {"margin": 0.3, "all methods": {"on_each_member's_sign": {"agree": 2, "disagree": 0}, "on_each_pair's_order": {"agree": 1, "disagree": 0}}, "r²SCAN+rVV10 against r²SCAN": {"on_each_member's_sign": {"agree": 2, "disagree": 0}, "on_each_pair's_order": {"agree": 1, "disagree": 0}, "mean_difference": -0.22, "mean_absolute_difference_as_percent_of_the_mean_size": 2.1, "mean_absolute_difference_in_changes_between_members_as_percent_of_their_mean_size": 0.0}, "PBEsol against r²SCAN": {"on_each_member's_sign": {"agree": 2, "disagree": 0}, "on_each_pair's_order": {"agree": 1, "disagree": 0}, "mean_difference": -1.16, "mean_absolute_difference_as_percent_of_the_mean_size": 11.3, "mean_absolute_difference_in_changes_between_members_as_percent_of_their_mean_size": 25.2}, "RPBE against r²SCAN": {"on_each_member's_sign": {"agree": 2, "disagree": 0}, "on_each_pair's_order": {"agree": 1, "disagree": 0}, "mean_difference": -0.15, "mean_absolute_difference_as_percent_of_the_mean_size": 3.5, "mean_absolute_difference_in_changes_between_members_as_percent_of_their_mean_size": 26.7}}}]}